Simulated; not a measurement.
{"formula": "CsBa2BiO5", "space_group": "Immm", "property": "effective masses", "method": {"name": "r²SCAN without spin–orbit coupling or phonons, as the bare bands' conductivity masses, averaged over each edge's carriers at 300 K", "program": "The DFT code and BoltzTraP2 26.3.1", "known_error": "We have no test on bands as narrow as its holes', whose masses depend strongly on the functional, and whose real carriers often hop as small polarons, while in our tests the electrons' masses of 12 semiconductors were 8% off HSE06's."}, "notes": ["A carrier's mass is the harmonic mean over directions.", "The distance to the next band is the least at one k-point, among the states within 0.1 eV of the edge.", "Spin–orbit coupling on its heavy atoms can change the masses markedly.", "Coordinates of k are in the reciprocal axes of the conventional cell.", "The remaining notes are on the crystal's structure and ground state.", "The gap in r²SCAN is typically 20 to 30% too narrow, by our tests."], "structure": {"cell": {"a": 4.344, "b": 6.692, "c": 12.056}, "sites": [["Cs", "2a", 0, 0, 0], ["Ba", "4j", 0.5, 0, 0.2745], ["Bi", "2c", 0.5, 0.5, 0], ["O", "2d", 0.5, 0, 0.5], ["O", "8l", 0, 0.2117, 0.3698]], "relaxed_in": "r²SCAN", "starting_structure": "a guess, made by putting other elements into another crystal's structure, and relaxing or resizing it with learned potentials"}, "values": {"electron_mass_mₑ": 0.83, "electron_masses_by_direction_mₑ": {"along a": 0.62, "along c": 0.68, "along b": 1.9}, "electron_density_of_states_mass_mₑ": 0.86, "effective_density_of_conduction_states_at_300_K_per_cm3": 2e+19, "conduction_bottom_at": "Γ", "distance_to_the_next_conduction_band_eV": 2.82, "hole_mass_mₑ": 3.1, "hole_masses_by_direction_mₑ": {"along c": 2.1, "along b": 3.7, "along a": 4.3}, "hole_density_of_states_mass_mₑ": 6.4, "effective_density_of_valence_states_at_300_K_per_cm3": 4.1e+20, "valence_top_at": "near k = (0.01, 0.53, 0)", "distance_to_the_next_valence_band_eV": 0.03}, "ground_state": {"method": "r²SCAN", "program": "dft", "energy_above_hull_meV_per_atom": 0, "magnetic_order": "none"}, "run_times": {"this_property": ["r²SCAN single point with band energies, 3 runs (9 atoms, 48 k-points): from 8 s (bands at 1 k-point) to 16 s (bands at 60 k-points) on 4 vCPUs (Intel Xeon), summing to 34 s.", "r²SCAN single point with band energies, 4 runs (9 atoms, 48 k-points): from 5 s (bands at 320 k-points) to 21 s (bands at 262 k-points) on 16 vCPUs, summing to 52 s.", "BoltzTraP2, band interpolation and Boltzmann transport (9 atoms, 5 bands, 579 irreducible k-points): 29 s on 4 vCPUs (AMD EPYC).", "Together these used 18 vCPU-minutes."]}}